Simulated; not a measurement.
{"reaction": "WH2F4 + SiH4 → WH3F3 + SiH3F", "what": "Exchange of ligands in the gas: F on W changes places with H on the Si of SiH4.", "about": "One reaction of two uncharged molecules in the gas. The first is a precursor for atomic layer or chemical vapour deposition, a fragment of one or the product of its earlier exchanges, and the other a co-reactant, etchant, by-product or radical that it may meet. Such reactions run where doses overlap, and are only analogues of those on a surface. The reaction was listed by rule, so the same pair may react faster in another way, and its molecules may never have been made. Each is taken as a monomer, though some, such as BH3 and many of Al's, dimerise. Formulas show which atoms are joined, and no multiple bonds.", "method": {"program": "PySCF 2.15.1, in Gaussian basis sets with density fitting. Elements beyond Kr have scalar-relativistic core potentials, and lighter ones no relativity.", "search": "The learned potential OrbMol-v2 searched each molecule's shapes, conformers and spins. It sought the path from random guesses with the bonds half made, and by drawing the free molecules together, and followed each saddle down on both sides. Isomers of one complex are taken to interconvert freely.", "structures": "The lowest few forms of each molecule and the lowest path's saddles were relaxed in ωB97X-D3(BJ), in def2-TZVP with def2-SVP on C and H. So were that path's intermediates, and the reactants' complex and the deepest one where the potential binds them by over 34 kJ/mol, in one whole spin. That functional also gave the harmonic vibrations (by finite differences), the dipoles, the Mayer bond orders and the Hirshfeld charges, whose free atoms are spherical, spin-restricted Hartree–Fock ones.", "energies": "Single points on those structures in def2-TZVPD, with no counterpoise correction. ωB97M-V is the main method, and each molecule has the spin that is lowest in it. Open shells are unrestricted, and so is a singlet saddle, pair's complex or molecule with a partly filled d shell, where ωB97X-D3(BJ) finds that lower. Those states were tested for stability only in that functional, from which the others start. The d⁰ molecules of Cr, Ru and Os were tested too, unless a doubt says otherwise, but are taken as open shells only where all four functionals prefer that by 8 kJ/mol or more, since exact exchange favours it. Other singlet molecules are restricted and untested. r²SCAN has no exact exchange, and usually puts barriers too low. Spin–orbit coupling is left out, but for the levels of free O, OH and halogen atoms, which are from separate first-order PBE0 runs in our DFT code.", "CCSD(T)": "On restricted Hartree–Fock orbitals with a frozen core, in def2-TZVPP, plus MP2's change on going to def2-QZVPP. It isn't extrapolated to a complete basis. Transition metals' outer s and p shells, and the d shells of Ga to Br and In to I, are correlated in these valence bases with no counterpoise correction, which overbinds their saddles and complexes (by up to 26 kJ/mol, or 39%, in a few tests in MP2).", "thermal_terms": "Ideal gases at 1 bar, of rigid rotors with unscaled harmonic vibrations, each in one conformer. The entropy of modes under about 100 cm⁻¹ is damped by Grimme's formula. All the methods share these terms.", "rates": "Transition-state theory from the free reactants over each saddle, with Eckart's tunnelling. That is in series with their meeting, as hard spheres 5 Å across, and with the products' parting, by detailed balance with such a meeting (or for a single product, with its falling apart at kT/h). They're forward rates, in the limit of high pressure, with any complex in a steady state. An error of 10 kJ/mol changes one eightfold at 300 °C. The shared entropies' error can be tenfold too, and isn't in the spread."}, "known_errors": ["Against measurements on small molecules, ωB97M-V missed three of our five marks. Its reaction enthalpies are off by 7 kJ/mol on average (8%) in 27 cases with no transition metal, which passed, and by 20 (24%) in 14 with one, which missed. Its 16 rates of abstraction are off threefold on average, which passed. Its 12 other rates are off twentyfold, and their changes between like cases by 106%, which missed. The worst are its only two of transition metals: Ti(NMe2)4 with NH3 is ten million times too slow, for no known reason, and Fe(CO)4 with H2, which changes spin, 20,000 times too fast. Its 20 activation energies are off by 7 kJ/mol (42%), which missed. In that order CCSD(T), which lacks that Ti case, is off by 6%, 16%, elevenfold, eightfold and 21%. Four more cases have no calculated rate. Nearly all the rates are of silanes and germanes, and none is of Mo, W, Ru, Rh or Ir, nor of an exchange between centres, a silylation, an addition to an oxo or a transfer of O.", "In 47 random cases with a rate, most of them small, a separate search from other random starts gave one over ten times higher in 1 (2%), by 300,000 times, and over ten times lower in 2.", "DFT refines only the potential's lowest saddle for a stage, unless that fails. "], "molecules": {"WH2F4": {"spin": "singlet", "reacting_bonds": ["W–F 1.86 Å, order 1.04"], "charges_e": ["W +0.83"], "dipole_D": 0.91, "symmetry_number": 2}, "SiH4": {"spin": "singlet", "reacting_bonds": ["Si–H 1.48 Å, order 0.96"], "charges_e": ["Si +0.29"], "dipole_D": 0.0, "symmetry_number": 12}, "WH3F3": {"spin": "singlet", "reacting_bonds": ["W–H 1.72 Å, order 0.82"], "charges_e": ["W +0.69"], "dipole_D": 1.42, "symmetry_number": 1}, "SiH3F": {"spin": "singlet", "reacting_bonds": ["Si–F 1.61 Å, order 1.06"], "charges_e": ["Si +0.43"], "dipole_D": 1.32, "symmetry_number": 3}}, "reaction_enthalpy_at_298_K_kJ_mol": {"ωB97M-V": -42.6, "PW6B95-D3(BJ)": -34.6, "PBE0-D3(BJ)": -33.1, "r²SCAN-D4": -17.4, "CCSD(T)": -49.1, "range": "31.7 kJ/mol, 90% of their mean size", "signs": "agree"}, "of_which_zero_point_kJ_mol": 0.5, "reaction_entropy_at_298_K_J_mol_K": 28.0, "ωB97M-V_reaction_free_energy_at_1_bar_kJ_mol": {"100 °C": -53.0, "200 °C": -55.8, "300 °C": -58.6, "400 °C": -61.4}, "paths": [{"whole_spin": "singlet", "tries": 216, "path": "The lowest found. A lower one may exist.", "stages": [{"saddle_between": "the reactants' complex and the products' complex, by descents in DFT", "imaginary_mode_cm-1": "198i", "enthalpy_over_the_free_reactants_at_298_K_kJ_mol": {"ωB97M-V": 12.0, "PW6B95-D3(BJ)": 15.7, "PBE0-D3(BJ)": 16.0, "r²SCAN-D4": 21.1, "CCSD(T)": 10.4, "range": "10.7 kJ/mol, 71% of their mean size", "signs": "agree"}, "of_which_zero_point_kJ_mol": 6.6, "entropy_at_298_K_J_mol_K": -142.4, "parting": ["W–F 2.15 Å, order 0.32", "Si–H 1.80 Å, order 0.38"], "forming": ["W–H 1.79 Å, order 0.54", "Si–F 1.82 Å, order 0.61"], "other_bonds_between_the_two": ["W–Si 2.98 Å, order 0.21"], "charge_on_the_first_reactants_atoms_e": -0.07, "structure_Å": "W 0.00 0.00 0.00; F 0.53 1.22 1.25; F -0.34 -0.96 -1.51; F -1.11 1.59 -0.91; F -1.63 -0.45 0.86; H 0.55 -1.33 0.88; H 1.61 -0.47 -0.13; Si 0.26 2.29 -1.90; H 1.09 0.93 -1.07; H 1.68 2.33 -2.36; H -0.50 2.01 -3.13; H 0.09 3.58 -1.19"}], "lowest_complexes_found": [{"what": "the products' complex", "enthalpy_over_the_free_reactants_at_298_K_kJ_mol": {"ωB97M-V": -88.3, "PW6B95-D3(BJ)": -75.2, "PBE0-D3(BJ)": -68.8, "r²SCAN-D4": -60.6, "range": "27.7 kJ/mol, 38% of their mean size", "signs": "agree"}, "entropy_at_298_K_J_mol_K": -125.2, "parting": ["W–F 2.37 Å, order 0.14", "Si–H 4.28 Å, order 0.00"], "forming": ["W–H 1.70 Å, order 0.86", "Si–F 1.66 Å, order 0.85"], "charge_on_the_first_reactants_atoms_e": -0.18}]}], "rates": {"°C": [100, 200, 300, 400], "log10_rate_constant_cm3_per_molecule_and_s": {"ωB97M-V": [-15.6, -15.1, -14.7, -14.5], "PW6B95-D3(BJ)": [-16.1, -15.5, -15.1, -14.7], "PBE0-D3(BJ)": [-16.1, -15.5, -15.1, -14.8], "r²SCAN-D4": [-16.8, -16.1, -15.6, -15.2], "CCSD(T)": [-15.3, -14.9, -14.6, -14.3], "range": [1.5, 1.2, 1.0, 0.9]}, "ωB97M-V_log10_chance_per_collision": [-6.2, -5.7, -5.4, -5.2], "ωB97M-V_limited_at_300_°C_by": "a saddle", "ωB97M-V_tunnelling_factor_at_the_highest_saddle": [1.0, 1.0, 1.0, 1.0]}, "doubts": ["Some of these results are doubtful; see the notes after them."], "notes_on_the_results": {"doubts": ["The singlet saddle has a second imaginary mode, of 130i cm⁻¹, which is counted as real. A lower structure may lie near."]}, "run_times": ["search over shapes, conformers and spins, with the learned potential OrbMol-v2, 4 runs (5 to 7 atoms): 13 to 19 s each on 4 vCPUs (AMD EPYC, Intel Xeon).", "ωB97X-D3(BJ) relaxations and vibrations, and single points in four functionals, in PySCF, 4 runs (7 atoms): 117 to 595 s each on 8 vCPUs (AMD EPYC).", "search for forms with the ligands in other places, with the learned potential OrbMol-v2, 2 runs (7 atoms): 33 to 34 s each on 4 vCPUs (Intel Xeon).", "ωB97X-D3(BJ) relaxations and vibrations, and single points in four functionals, in PySCF, 2 runs (5 atoms): 24 to 30 s each on 4 vCPUs (AMD EPYC).", "search for a reaction's path, with the learned potential OrbMol-v2, 2 runs (12 atoms): 375 to 479 s each on 16 vCPUs (AMD EPYC, Intel Xeon).", "ωB97X-D3(BJ) saddle search and vibrations, and single points in four functionals, in PySCF (12 atoms): 2,343 s on 8 vCPUs (AMD EPYC).", "ωB97X-D3(BJ) relaxation of a complex, its vibrations, and single points in four functionals, in PySCF (12 atoms): 1,012 s on 8 vCPUs (AMD EPYC).", "CCSD(T) in a triple-zeta basis, and MP2 in that and a quadruple-zeta one, in PySCF (12 atoms): 1,946 s on 16 vCPUs (AMD EPYC).", "CCSD(T) in a triple-zeta basis, and MP2 in that and a quadruple-zeta one, in PySCF, 2 runs (7 atoms): 212 to 315 s each on 8 vCPUs (AMD EPYC).", "CCSD(T) in a triple-zeta basis, and MP2 in that and a quadruple-zeta one, in PySCF, 2 runs (5 atoms): 18 to 38 s each on 4 vCPUs (AMD EPYC)."]}